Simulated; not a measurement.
{"property": "how strain changes a point defect's energies", "host": "crystalline InGaZnO4 with Ga and Zn ordered", "formula": "InGaZnO4", "defect": "Hf on a site of In paired with a vacancy of In", "symbol": "Hf_In–v_In", "method": "Plane-wave PAW DFT, in a supercell of 168 sites with one k-point away from Γ, Gaussian smearing of 0.01 eV and no symmetry, at 0 K and without vibrations, dispersion or spin–orbit coupling. Each charge starts from its own lowest site, structure and spin, which a search of many sites, rebonded shapes and random moves had found in r²SCAN and HSE06, without strain and with an older build. HSE06 relaxed the atoms to 0.005 eV/Å without strain, and to 0.01 at each strain of the series. DD-r²SCAN, r²SCAN and HSEsol each moved the atoms again, without strain. Each method has its own lattice and elastic constants, and its cutoff's middle is 510 eV in HSE06, 570 eV in DD-r²SCAN, 570 eV in r²SCAN and 570 eV in HSEsol. DD-r²SCAN is a dielectric-dependent global hybrid on r²SCAN, whose 24.7% of exact exchange is the inverse of r²SCAN's optical permittivity. Each relaxed cell was searched for lower electronic states, with an open shell's net spin held. A strained one starts from the unstrained structure and magnetic order, so another form may come lower under strain. Dipoles come from the stress less the perfect supercell's, averaged over the defect's own symmetry. Charged formation energies have Kumagai and Oba's correction, with r²SCAN's static permittivity and its slope in the strain. Their dipoles take the band edge's own slope, in place of the program's estimated offset.", "known_error": "Against measurements, and as a share of their mean size, HSE06 missed the volumes of 12 dopants in Si, Ge, GaAs and diamond by 20% on average, the pressure shifts of 16 levels in Si, Ge, GaAs and InP by 19%, and the traceless dipoles of 6 defects in Si and diamond by 26%, with every clear sign right. Most of those levels' shifts are largely the band's own. No other host was checked, and so no oxide or nitride.", "definitions": "Strain and stress are positive in tension. The conventional cell's a lies along x and its b in the plane of x and y, and tensors are listed as xx, yy, zz, yz, xz and xy. The elastic dipole is minus the formation energy's slope in the strain, with the atoms' chemical potentials fixed. The relaxation volume is that energy's slope in the pressure, where 1 Å³ is 6.24 meV/GPa. It's the crystal's change of volume at a fixed number of sites. An atom's listed neighbours are only its nearest, and may leave out bonds that are over about a tenth longer. So these volumes and the series leave out the new site that a vacancy's atom may take elsewhere, which its formation volume and enthalpy would include. A charged defect's values depend on where its electrons go, and have the Fermi level tied to the valence band's top unless they name the conduction band. Where a strain splits either edge, dipoles and slopes take its mean, while the series takes the highest valence state and the lowest conduction one. Under biaxial strain the crystal is a film on the named plane with a free face, and under uniaxial stress a bar along the named direction with free sides, both by linear elasticity. The values hold only for the printed form and its copies under the host's symmetry. Any form on an unlike site or along an unlike bond wasn't strained, though it can lie close in energy and have slopes of the other sign.", "notes": ["By the search it can also take the charge +1, at which it wasn't strained.", "All the methods share a supercell and k-point that needn't have the host's symmetry. Where an unpaired electron has nearly equal orbitals to choose from, that can pick one or turn the dipole.", "r²SCAN has no value for the charge -1, since its spin was shared out differently."], "host_crystal": {"space_group": "P2/m", "a_b_c_Å": {"HSE06": [5.751, 3.292, 8.862], "DD-r²SCAN": [5.718, 3.272, 8.774], "r²SCAN": [5.758, 3.296, 8.828], "HSEsol": [5.709, 3.269, 8.758]}, "β_in_HSE06_degrees": 103.1, "volume_per_atom_Å3": {"HSE06": 11.67, "DD-r²SCAN": 11.42, "r²SCAN": 11.65, "HSEsol": 11.37}, "bulk_modulus_GPa": {"HSE06": 171, "DD-r²SCAN": 189, "r²SCAN": 176, "HSEsol": 187}, "elastic_constants_in_HSE06_GPa": {"C11": 278, "C12": 146, "C13": 133, "C15": 8, "C22": 283, "C23": 132, "C25": -10, "C33": 206, "C35": 2, "C44": 73, "C46": -11, "C55": 71, "C66": 66}, "band_gap_eV": {"HSE06": 3.03, "DD-r²SCAN": 4.2, "r²SCAN": 1.79, "HSEsol": 3.04}, "gap_under_pressure_meV_per_GPa": {"HSE06": 23.1, "DD-r²SCAN": 23.0, "r²SCAN": 19.7, "HSEsol": 22.7}, "dipole_to_add_per_unit_charge_for_the_conduction_band_in_HSE06_eV": [6.1, 8.3, 1.0, 0.0, 0.0, 0.0]}, "states": [{"charge": -1, "net_spin_μB": 1, "structure_in_HSE06": {"point_group_within_0.04_Å": "1", "in_words": "One Hf has 6 O at 1.97 to 2.25 Å, and lies on a site of In, which in the perfect crystal has 6 neighbours at a mean 2.19 Å. A site of In, which in the perfect crystal has 6 neighbours at a mean 2.19 Å, is empty, with 6 O at 2.38 to 2.49 Å from its middle. The host's other largest moves are O by 0.30 Å. The largest moments, in μB, are 0.88 on O.", "nearest_atoms_Å": ["Hf 1.39 0.79 0.01", "O 0.79 -0.72 -1.10", "O -0.22 1.04 1.21", "O 2.44 -0.71 1.04", "O 0.55 2.43 -1.03", "O 2.46 2.45 0.98", "O 3.34 0.87 -1.12", "O -3.48 -0.80 1.13", "O -2.45 1.01 -1.19", "O -0.30 -2.62 1.18", "O -2.48 -2.61 -1.23"]}, "Bader_charges_and_volumes_in_HSE06": "Hf +2.75 e and 10.1 Å³; the perfect host's Ga +1.99 e and 8.0 Å³; the perfect host's In +1.98 e and 11.6 Å³; the perfect host's O -1.33 e and 13.1 Å³; the perfect host's Zn +1.35 e and 9.8 Å³", "elastic_dipole_eV": {"HSE06": [-0.9, 0.6, 1.9, 0.0, 2.0, 0.5], "DD-r²SCAN": [-1.1, 0.5, 2.5, 0.0, 2.2, 0.5], "HSEsol": [-1.0, 0.3, 1.6, 0.0, 2.1, 0.5]}, "relaxation_volume_Å3": {"HSE06": 0.8, "DD-r²SCAN": 0.9, "HSEsol": 0.5}, "relaxation_volume_with_the_Fermi_level_at_the_conduction_band_Å3": {"HSE06": -2.9, "DD-r²SCAN": -2.8, "HSEsol": -3.1}, "slopes_of_the_formation_energy": {"meV_per_%_of_biaxial_strain": {"(0 0 1)": {"HSE06": 26, "DD-r²SCAN": 34, "HSEsol": 25}}, "meV_per_%_of_strain_under_uniaxial_stress": {"[1 0 0]": {"HSE06": 22, "DD-r²SCAN": 25, "HSEsol": 20}}}}, {"charge": -2, "net_spin_μB": 0, "structure_in_HSE06": {"point_group_within_0.1_Å": "1", "in_words": "One Hf has 6 O at 1.97 to 2.25 Å, and lies on a site of In, which in the perfect crystal has 6 neighbours at a mean 2.19 Å. A site of In, which in the perfect crystal has 6 neighbours at a mean 2.19 Å, is empty, with 6 O at 2.41 to 2.49 Å from its middle.", "nearest_atoms_Å": ["Hf -1.39 0.79 -0.01", "O -0.79 -0.73 1.10", "O 0.21 1.03 -1.20", "O -2.44 -0.72 -1.04", "O -0.55 2.42 1.04", "O -2.45 2.45 -0.97", "O -3.35 0.86 1.11", "O 3.54 -0.79 -1.08", "O 2.47 1.06 1.23", "O 0.28 -2.63 -1.20", "O 2.48 -2.65 1.24"]}, "Bader_charges_and_volumes_in_HSE06": "Hf +2.75 e and 10.1 Å³", "elastic_dipole_eV": {"HSE06": [-0.4, 0.6, -0.5, 0.4, 1.3, -0.2], "DD-r²SCAN": [-0.7, 0.3, 0.1, 0.4, 1.6, -0.1], "r²SCAN": [-2.3, -1.5, -2.1, 0.4, 1.8, -0.2], "HSEsol": [-0.6, 0.4, -0.5, 0.3, 1.4, -0.2]}, "relaxation_volume_Å3": {"HSE06": -0.2, "DD-r²SCAN": -0.1, "r²SCAN": -1.8, "HSEsol": -0.2}, "relaxation_volume_with_the_Fermi_level_at_the_conduction_band_Å3": {"HSE06": -7.6, "DD-r²SCAN": -7.4, "r²SCAN": -8.1, "HSEsol": -7.5}, "slopes_of_the_formation_energy": {"meV_per_%_of_biaxial_strain": {"(0 0 1)": {"HSE06": -10, "DD-r²SCAN": 4, "r²SCAN": 11, "HSEsol": -5}}, "meV_per_%_of_strain_under_uniaxial_stress": {"[1 0 0]": {"HSE06": 5, "DD-r²SCAN": 11, "r²SCAN": 12, "HSEsol": 8}}}}], "levels": [{"transition": "(-1/-2)", "above_the_valence_band_eV": {"HSE06": 1.27, "DD-r²SCAN": 1.92, "HSEsol": 1.15}, "growth_of_its_distance_from_the_valence_band_meV_per_GPa": {"HSE06": -6, "DD-r²SCAN": -6, "HSEsol": -5}, "growth_of_its_distance_from_the_conduction_band_meV_per_GPa": {"HSE06": 30, "DD-r²SCAN": 29, "HSEsol": 27}}], "agreement_of_the_methods": "Each of the defect's volumes and slopes has 3 to 4 methods. Of the 10 that aren't close to zero, they differ on the sign of 1 (the biaxial slope for the charge -2 on (0 0 1)), and their range is a median 27% of the largest size. They agree on the order of the charges' volumes.", "series_in_HSE06": {"hydrostatic_pressure": {"volume_change_%": [-1.5, 0.0, 1.5], "pressure_GPa": [2.68, 0.0, -2.45], "band_gap_eV": [3.092, 3.032, 2.974], "charge_-1": {"change_in_formation_energy_meV": [9, 0, -20], "mean_distance_from_Hf_to_its_5_nearest_O_Å": [2.075, 2.081, 2.087], "mean_distance_from_an_empty_site_of_In_to_its_neighbours_Å": [2.403, 2.429, 2.455]}, "charge_-2": {"change_in_formation_energy_meV": [-7, 0, -1], "mean_distance_from_Hf_to_its_5_nearest_O_Å": [2.074, 2.08, 2.086], "mean_distance_from_an_empty_site_of_In_to_its_neighbours_Å": [2.434, 2.458, 2.482]}, "(-1/-2)_above_the_valence_band_eV": [1.258, 1.274, 1.293]}, "biaxial_strain_on_(0 0 1)": {"strain_%": [-2.0, -1.0, 0.0, 1.0, 2.0], "stress_GPa": [-5.47, -2.64, 0.0, 2.47, 4.77], "volume_change_per_unit_strain": 0.71, "band_gap_eV": [3.303, 3.166, 3.032, 2.904, 2.783], "rise_of_the_valence_top_beyond_its_mean_slope_meV": [0, 0, 0, -1, -5], "charge_-1": {"change_in_formation_energy_meV": [-129, -45, 0, 14, 8], "mean_distance_from_Hf_to_its_5_nearest_O_Å": [2.068, 2.075, 2.081, 2.088, 2.094], "mean_distance_from_an_empty_site_of_In_to_its_neighbours_Å": [2.378, 2.405, 2.429, 2.451, 2.469]}, "charge_-2": {"change_in_formation_energy_meV": [-72, -14, 0, -18, -59], "mean_distance_from_Hf_to_its_5_nearest_O_Å": [2.067, 2.074, 2.08, 2.087, 2.094], "mean_distance_from_an_empty_site_of_In_to_its_neighbours_Å": [2.405, 2.432, 2.458, 2.481, 2.501]}, "(-1/-2)_above_the_valence_band_eV": [1.331, 1.305, 1.274, 1.242, 1.207]}, "uniaxial_stress_along_[1 0 0]": {"strain_%": [-1.0, 0.0, 1.0], "stress_GPa": [-1.73, 0.0, 1.7], "volume_change_per_unit_strain": 0.24, "band_gap_eV": [3.063, 3.032, 3.002], "charge_-1": {"change_in_formation_energy_meV": [-28, 0, 18], "mean_distance_from_Hf_to_its_5_nearest_O_Å": [2.081, 2.081, 2.081], "mean_distance_from_an_empty_site_of_In_to_its_neighbours_Å": [2.421, 2.429, 2.438]}, "charge_-2": {"change_in_formation_energy_meV": [-13, 0, 4], "mean_distance_from_Hf_to_its_5_nearest_O_Å": [2.08, 2.08, 2.08], "mean_distance_from_an_empty_site_of_In_to_its_neighbours_Å": [2.449, 2.458, 2.467]}, "(-1/-2)_above_the_valence_band_eV": [1.289, 1.274, 1.26]}}, "run_times": ["HSE06 relaxation and search for lower states of the perfect supercell, in the DFT code (168 atoms): 39 s on one H100.", "HSE06 relaxation and search for lower states, in the DFT code, 2 runs (167 atoms): 31 to 43 s each on one H200.", "HSE06 relaxations and searches for lower states under strain of the perfect supercell, in the DFT code, 3 runs (168 atoms): 62 to 110 s each on one H200.", "HSE06 relaxations and searches for lower states under strain, in the DFT code, 2 runs (167 atoms): 194 to 264 s each on one H200.", "DD-r²SCAN relaxation and search for lower states of the perfect supercell, in the DFT code (168 atoms): 48 s on one H200.", "DD-r²SCAN relaxation and search for lower states, in the DFT code, 2 runs (167 atoms): 43 to 61 s each on one H200.", "r²SCAN relaxation and search for lower states of the perfect supercell, in the DFT code (168 atoms): 88 s on 16 vCPUs (AMD EPYC).", "r²SCAN relaxation and search for lower states, in the DFT code, 2 runs (167 atoms): 186 to 363 s each on 16 vCPUs (Intel Xeon).", "HSEsol relaxation and search for lower states of the perfect supercell, in the DFT code (168 atoms): 53 s on one H200.", "HSEsol relaxation and search for lower states, in the DFT code, 2 runs (167 atoms): 50 to 57 s each on one H200."]}